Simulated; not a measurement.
{"formula": "KNbTeO6", "space_group": "Ima2", "property": "band gap", "method": {"name": "HSE06, without phonons or spin–orbit coupling, but for the values that name the coupling", "program": "dft"}, "notes": ["HSE06's band edges were sought on its k-mesh, at points where the ground state's bands lie at or near their edges, and where its own levels pointed to a narrower gap. So a place that symmetry doesn't fix is usually taken from those bands, and is only rough.", "The change that spin–orbit coupling makes to the gap is from HSE06 made self-consistent with it.", "Coordinates of k are in the reciprocal axes of the conventional cell."], "values": {"band_gap_eV": 4.15, "gap_type": "indirect", "valence_top_at": "near k = (0, 0, 0.67)", "conduction_bottom_at": "Γ", "least_direct_gap_eV": 4.43, "least_direct_gap_at": "zone-boundary point k = (0.5, 0.5, 0)", "band_gap_with_spin_orbit_eV": 4.16, "least_direct_gap_with_spin_orbit_eV": 4.43}, "structure": {"cell": {"a": 7.216, "b": 10.184, "c": 7.45}, "sites": [["K", "4b", 0.25, 0.1333, 0], ["Nb", "4b", 0.25, 0.7398, 0.1963], ["Te", "4a", 0, 0, 0.4216], ["O", "4b", 0.25, 0.0728, 0.4171], ["O", "4b", 0.25, 0.6805, 0.4263], ["O", "8c", 0.0544, 0.6231, 0.105], ["O", "8c", 0.0559, 0.6233, 0.7381]], "relaxed_in": "r²SCAN", "starting_structure": "a guess, made by putting other elements into another crystal's structure, and relaxing or resizing it with learned potentials"}, "ground_state": {"method": "r²SCAN", "program": "dft", "energy_above_hull_meV_per_atom": 0, "band_gap_eV": 3.14, "band_gap_with_spin_orbit_eV": 3.14, "magnetic_order": "none"}, "notes_on_the_results": {"on_the_method": {"known_error": "In our tests on 35 oxides of early transition metals to which it gave over 4 eV, HSE06's gap was always wider than the measured one, mostly an edge of absorption, by 1.0 eV on average."}}, "run_times": {"this_property": ["HSE06 single point with band energies, 2 runs (18 atoms): 22 s (16 k-points, bands at 2 k-points) and 31 s (3×3×3 k-mesh, bands at 7 k-points) on 16 vCPUs (Intel Xeon).", "HSE06+SOC single point with band energies (18 atoms, 16 k-points, bands at 2 k-points): 2.1 min on 16 vCPUs (Intel Xeon).", "Together these used 48 vCPU-minutes."]}}